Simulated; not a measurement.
{"property": "nucleation of a metal on a surface: a small cluster, flat against heaped", "metal": "Rh", "atoms": 4, "substrate": "α-cristobalite SiO₂(101) with 2.4 OSiMe₃ and 2.4 OH per nm²", "series": ["Rh clusters on α-cristobalite SiO₂(101) with 2.4 OSiMe₃ and 2.4 OH per nm², by the number of atoms", "Clusters of 4 atoms on α-cristobalite SiO₂(101) with 2.4 OSiMe₃ and 2.4 OH per nm², by the metal", "Clusters of 4 Rh atoms, by the substrate"], "slab": "The slab was cut from the bulk crystal, with two sheets of tetrahedra. Its lowest layers are held at the bulk's places, and their cut bonds are capped with H. Its top was annealed with the learned potential PET-MAD-S 1.6, and r²SCAN+rVV10 then chose among several forms. SiMe₃ took the place of H in half of the silanols. Its cell has 160 atoms. The groups are crowded, and this is one of several ways to place them.", "method": "Plane-wave PAW DFT, with a dipole correction, a 2×2 k-mesh and 0.03 eV of Gaussian smearing, from which the energies are extrapolated to none. r²SCAN+rVV10 (cutoff 570 eV) chose the structures. PBEsol (510 eV) and rev-vdW-DF2 (510 eV) relaxed those again wherever they give a value, with no wider search. All are on r²SCAN+rVV10's lattice. HSE06+D3(BJ) (510 eV) gives single points on r²SCAN+rVV10's structures. In the DFT code each final energy had a search for lower electronic states with collinear spins, which doesn't try every magnetic order. There is no spin–orbit, zero-point or thermal term, and no vibrations were calculated. The free atom is in each method's lowest state, which needn't be the real atom's.", "search": "The learned potentials PET-MAD-S v1.6.0 and PET-OMat-S v1.0.0 (with D3) and a third one relaxed 562 random, grown and altered starts, some of them as deep as the lone adatom, and any that split or came within 4.3 Å of its periodic image was dropped. r²SCAN+rVV10 at 450 eV on a 1×1 k-mesh shifted off Γ began to relax 52 of their low structures, and went on with 12, of which 6 had the full settings. A potential also chose some of the relaxations' steps, but every structure here ends on DFT's own forces (at most 0.06 eV/Å, or 0.08 in the other relaxed methods).", "definitions": "A cluster is heaped if an atom sits on top of others, or stands over 1.2 Å above one and clearly further from the slab, so an upright one counts. Any other is called flat, and can be tilted, puckered or even three-dimensional. Either may be a saddle. One under which a bond of the slab has parted counts apart, as reacted. Reactions, alloying and defects weren't searched for. But for their difference, the energies are of the lower of flat and heaped, and a positive binding is a gain.", "known_errors": "This method missed our own marks against measurements. In r²SCAN+rVV10, dimers' binding on metals had a median error of 47% (0.09 eV; always guessing the measured median gives 34%), too strong in 6 of 14, with the right sign in 10 of 11 changes over 0.1 eV. Lone atoms' binding, nearly all on metals, had a median error of 26% (0.53 eV; always guessing the measured median gives 15%), too strong in 21 of 26, with the right sign in 48 of 62 changes over 0.1 eV. Whether the flat cluster of six is the lower gave the observed wetting in 50 of 59 pairs, and wrongly said 'wets' in 9 and 'does not wet' in 0, while guessing that metals alone are wetted gets 50. No nitride, silica or passivated face was among these. A search of twice the effort from another seed, on 25 random pairs of this sort, ended over 0.1 eV lower for 8 of 129 structures and as much higher for 1 (by at most 1.2 eV, or 11% of that one's binding against free atoms). It found 6 forms that the first hadn't, and missed 3. With a denser mesh (and a metal one layer thicker) or a wider sheet, the binding per atom of 12 clusters of four against free atoms moved by at most 0.09 eV (2%). Heaped less flat moved by at most 0.11 eV (10% of its mean size), but for one case whose new search missed the lowest heap, by 2.0 eV.", "doubts": ["Some of these results are doubtful; see the notes after them."], "note": "Its flat form's atoms differ in height by 0.8 Å, so that form isn't a level layer.", "energies_eV": {"heaped less flat, for the whole cluster (positive if flat is lower)": {"r²SCAN+rVV10": -0.53, "PBEsol": -0.86, "rev-vdW-DF2": -0.69, "HSE06+D3(BJ)": -0.91}, "binding per atom, against lone adatoms": {"r²SCAN+rVV10": 1.18, "PBEsol": 1.21, "rev-vdW-DF2": 1.37, "HSE06+D3(BJ)": 0.89}, "binding of the last atom, against a lone adatom": {"r²SCAN+rVV10": 2.15, "PBEsol": 2.68, "rev-vdW-DF2": 2.54}, "energy per atom over the bulk metal": {"r²SCAN+rVV10": 2.85, "PBEsol": 2.91, "rev-vdW-DF2": 2.84}, "binding per atom, against free atoms": {"r²SCAN+rVV10": 2.94, "PBEsol": 3.77, "rev-vdW-DF2": 3.28, "HSE06+D3(BJ)": 2.38}, "binding against two clusters, of 2 and 2 atoms": {"r²SCAN+rVV10": 2.4, "rev-vdW-DF2": 2.62, "HSE06+D3(BJ)": 1.79}}, "agreement_on_the_sign": {"heaped less flat, for the whole cluster (positive if flat is lower)": "all 4 methods agree", "binding per atom, against lone adatoms": "all 4 methods agree"}, "reacted_over_the_lowest_intact_in_r²SCAN+rVV10_eV": -1.43, "structures_in_r²SCAN+rVV10": {"surface_cell_ang": [[12.86, 0.0], [-2.05, 12.69]], "flat": {"shape": "planar", "raised_atoms": 0, "distances_between_neighbours_ang": [2.31, 2.34, 2.34, 2.35, 3.27], "each_atom's_nearest_in_the_slab_ang": ["H 1.94, O 2.28", "H 2.04, H 2.14, H 2.29, C 2.49", "H 2.00, H 2.07, C 2.61, C 2.77", "H 2.21, H 2.32"], "heights_over_the_clean_slab's_highest_atom_but_H_ang": [-1.56, -1.33, -0.77, -0.72], "largest_move_of_a_slab_atom_but_H_ang": 0.76, "bader_charge_e": 0.14, "atoms'_Hirshfeld_moments_muB": [1.0, 0.8, 1.0, 1.0], "moment_of_the_cell_muB": 4.0, "highest_filled_and_lowest_empty_level_on_the_mesh_from_the_vacuum_eV": [-3.35, -2.72], "binding_within_the_cluster_lifted_off_and_frozen_eV": 8.93, "binding_of_that_frozen_cluster_to_the_slab_eV": 2.31, "distance_to_its_periodic_image_ang": 9.7, "atoms_from_its_middle_ang": ["Rh 0.06 1.59 -0.46", "Rh -1.62 -0.03 -0.23", "Rh -0.02 -1.63 0.32", "Rh 1.58 0.07 0.37"], "nearest_slab_atoms_ang": ["H 0.65 3.06 0.66", "H -1.29 -2.64 1.49", "H -3.18 0.88 -1.21", "H 1.38 -3.17 0.25", "H -3.15 1.20 0.61", "H 2.58 -0.35 -1.55", "O -0.52 2.80 -2.31", "H -3.45 -1.22 0.49", "H 3.60 1.21 0.20", "H 0.11 -3.64 -0.98", "C -3.61 1.47 -0.36", "H 2.88 1.87 1.70", "C 1.15 -3.74 -0.68", "C -1.76 -3.61 1.18", "C 1.25 3.96 0.36", "C 3.58 2.08 0.88", "H -0.82 3.72 -2.26", "H 0.73 4.52 -0.42", "H -1.00 -4.38 1.07", "H 1.78 -3.31 -1.46", "H -3.34 2.51 -0.57", "C -4.03 -2.03 0.01", "O 3.35 -0.46 -2.19", "O 0.29 0.67 -3.66", "H -4.46 -1.65 -0.92", "Si -0.50 2.06 -3.78"]}, "heaped": {"shape": "three-dimensional", "raised_atoms": 1, "distances_between_neighbours_ang": [2.41, 2.41, 2.42, 2.44, 2.47, 2.51], "each_atom's_nearest_in_the_slab_ang": ["O 2.35, O 2.47", "H 2.01, H 2.09, O 2.47, C 2.66", "H 1.90, H 2.07, C 2.48, Si 2.62, C 2.68, O 2.75", "H 1.96, C 2.63"], "heights_over_the_clean_slab's_highest_atom_but_H_ang": [-2.5, -1.5, -1.14, -0.13], "largest_move_of_a_slab_atom_but_H_ang": 1.01, "bader_charge_e": 0.13, "atoms'_Hirshfeld_moments_muB": [0.0, 0.0, 0.0, 0.0], "moment_of_the_cell_muB": 0.0, "highest_filled_and_lowest_empty_level_on_the_mesh_from_the_vacuum_eV": [-3.5, -2.33], "binding_within_the_cluster_lifted_off_and_frozen_eV": 9.19, "binding_of_that_frozen_cluster_to_the_slab_eV": 2.57, "distance_to_its_periodic_image_ang": 10.4, "atoms_from_its_middle_ang": ["Rh -0.86 0.18 -1.18", "Rh 0.92 -1.17 -0.18", "Rh 0.81 1.27 0.18", "Rh -0.87 -0.28 1.19"], "nearest_slab_atoms_ang": ["H 2.09 1.36 1.58", "H -2.48 -1.31 0.72", "H 0.31 -3.02 0.32", "H -0.36 2.96 0.42", "H 2.03 -0.10 -1.60", "O -0.67 0.43 -3.51", "O 2.58 -0.86 -1.98", "H 0.77 -3.31 -1.41", "O -1.75 2.30 -2.09", "C 2.62 2.36 1.47", "H -1.57 -2.71 1.43", "Si 2.09 3.57 0.14", "C -2.57 -2.29 1.26", "C 0.20 -3.70 -0.56", "C 0.26 3.89 0.38", "O 2.31 2.95 -1.40", "O -1.63 -2.01 -3.03", "Si -1.55 1.79 -3.63", "H -3.06 -2.14 2.23", "Si -0.68 -1.13 -3.99", "H -0.85 -3.69 -0.85", "H 2.45 2.85 2.43", "H 3.68 2.10 1.40", "H 3.88 -0.19 0.68", "H -2.46 2.92 -1.88", "H 0.09 4.39 1.34"]}, "reacted": {"shape": "planar", "distances_between_neighbours_ang": [2.48, 2.49, 2.71, 2.74, 2.77], "each_atom's_nearest_in_the_slab_ang": ["H 1.71, C 1.92", "H 1.77, C 1.91", "H 1.80, C 1.90, H 2.04", "H 1.69, C 2.46"], "heights_over_the_clean_slab's_highest_atom_but_H_ang": [-1.54, -1.07, -0.43, -0.45], "slab_bonds_parted": {"C–H": 2, "C–Si": 1}, "largest_move_of_a_slab_atom_but_H_ang": 1.64, "bader_charge_e": 0.38, "atoms'_Hirshfeld_moments_muB": [0.5, 0.3, 0.1, 1.0], "moment_of_the_cell_muB": 2.0, "highest_filled_and_lowest_empty_level_on_the_mesh_from_the_vacuum_eV": [-4.04, -3.12], "distance_to_its_periodic_image_ang": 9.4, "atoms_from_its_middle_ang": ["Rh -1.55 1.71 -0.67", "Rh -0.76 -0.91 -0.20", "Rh 0.79 0.92 0.45", "Rh 1.51 -1.72 0.42"], "nearest_slab_atoms_ang": ["H 1.79 -0.31 1.31", "H -1.47 0.17 -1.41", "C -1.04 0.66 0.87", "H 1.50 -3.22 -0.90", "H 2.05 2.20 1.40", "H -1.68 -2.75 0.04", "H 1.32 -3.79 0.85", "H -0.95 -2.58 -1.64", "H -1.99 3.73 0.14", "Si 0.43 3.03 -0.48", "O -2.56 2.90 -2.42", "H 0.96 -0.15 -1.77", "C 1.30 -4.09 -0.22", "C 1.75 3.16 0.89", "C -1.47 -3.25 -0.93", "H -3.35 -0.94 0.08", "C -1.00 4.21 -0.03", "H -1.51 0.68 1.86", "H -2.90 3.78 -2.22", "H 3.77 0.60 0.89", "H 1.38 3.78 1.71", "H 2.13 -4.78 -0.39", "O 1.36 0.09 -2.64", "H 2.69 3.56 0.51", "H -3.34 -2.08 1.43", "H -1.15 4.97 -0.80", "H -2.42 -3.49 -1.40", "O -1.79 1.02 -3.98"]}}, "states_in_HSE06+D3(BJ)": {"flat": {"moment_of_the_cell_muB": 4.0, "highest_filled_and_lowest_empty_level_on_the_mesh_from_the_vacuum_eV": [-3.83, -2.25]}, "heaped": {"moment_of_the_cell_muB": 0.0, "highest_filled_and_lowest_empty_level_on_the_mesh_from_the_vacuum_eV": [-4.19, -1.77]}, "clean slab": {"band_edges_from_the_vacuum_on_a_2x2_mesh_through_Gamma_eV": [-7.51, -0.78]}, "D3's_part_of_heaped_less_flat_which_can_jump_with_coordination_eV": 0.05}, "lone_adatom": {"binding_against_the_free_atom_eV": {"r²SCAN+rVV10": 1.76, "PBEsol": 2.56, "rev-vdW-DF2": 1.9, "HSE06+D3(BJ)": 1.49}, "in_r²SCAN+rVV10": {"each_atom's_nearest_in_the_slab_ang": ["H 1.83, H 2.07, O 2.20, C 2.26, Si 2.35, C 2.44"], "heights_over_the_clean_slab's_highest_atom_but_H_ang": [-1.98], "largest_move_of_a_slab_atom_but_H_ang": 0.59, "bader_charge_e": 0.02, "atoms'_Hirshfeld_moments_muB": [0.8], "moment_of_the_cell_muB": 1.0, "highest_filled_and_lowest_empty_level_on_the_mesh_from_the_vacuum_eV": [-3.97, -2.27]}}, "free_atom's_unpaired_electrons": {"r²SCAN+rVV10": 3.0, "PBEsol": 3.0, "rev-vdW-DF2": 3.0, "HSE06+D3(BJ)": 3.0}, "bulk_metal_cohesive_energy_eV": {"r²SCAN+rVV10": 5.79, "PBEsol": 6.67, "rev-vdW-DF2": 6.11}, "clean_slab_in_r²SCAN+rVV10": {"band_edges_from_the_vacuum_on_a_2x2_mesh_through_Gamma_eV": [-6.86, -0.93]}, "other_runs": "Those of the lone adatom, the clean slab and the other references are in this pair's record of two atoms, and each smaller cluster's in its own.", "notes_on_the_results": {"doubts": ["The lone adatom lies 2.0 Å below the slab's highest atom but H, and so in the surface or a hollow of it.", "Under the flat cluster of 3, a slab atom over 4.5 Å away moved by 0.8 Å, so its energy may include a change of the surface itself.", "An atom of the flat cluster of 3 lies 1.6 Å below the slab's highest atom but H, and so in the surface or a hollow of it.", "An atom of the heaped cluster of 3 lies 2.0 Å below the slab's highest atom but H, and so in the surface or a hollow of it.", "Under the flat cluster, a slab atom over 4.5 Å away moved by 0.7 Å, so its energy may include a change of the surface itself.", "An atom of the flat cluster lies 1.6 Å below the slab's highest atom but H, and so in the surface or a hollow of it.", "Under the heaped cluster, a slab atom over 4.5 Å away moved by 1.0 Å, so its energy may include a change of the surface itself.", "An atom of the heaped cluster lies 2.5 Å below the slab's highest atom but H, and so in the surface or a hollow of it.", "With 1, 2, 3 and 4 Rh a reacted structure lies lower in r²SCAN+rVV10, so the intact ones that the energies use are only metastable."]}, "run_times": ["relaxations with a learned potential, and not DFT, 5 runs (164 atoms): 1 to 31 s each on one shared H100.", "search for a cluster's structures on the learned potential PET-MAD-S v1.6.0 (164 atoms): 2,359 s on 8 vCPUs (AMD EPYC).", "search for a cluster's structures on the learned potential PET-OMat-S v1.0.0 (164 atoms): 1,383 s on 8 vCPUs (AMD EPYC).", "r²SCAN+rVV10 points of a first look at a cluster, in the DFT code, 8 runs (164 atoms): 270 to 1,020 s each on 8 vCPUs (AMD EPYC, AMD EPYC 9755, Intel Xeon).", "r²SCAN+rVV10 points of a first look at a cluster (first steps chosen on PET-OMat-S v1.0.0, corrected to them), in the DFT code, 14 runs (164 atoms): 245 to 986 s each on 8 vCPUs (AMD EPYC, AMD EPYC 9755, Intel Xeon).", "r²SCAN+rVV10 points of a first look at a cluster (first steps chosen on PET-MAD-S v1.6.0, corrected to them), in the DFT code, 13 runs (164 atoms): 240 to 956 s each on 8 vCPUs (AMD EPYC, Intel Xeon).", "r²SCAN+rVV10 points that relax a cluster (first steps chosen on PET-MAD-S v1.6.0, corrected to them), in the DFT code, 5 runs (164 atoms): 53 to 1,568 s each on 8 vCPUs (AMD EPYC, Intel Xeon).", "r²SCAN+rVV10 points that relax a cluster (first steps chosen on PET-OMat-S v1.0.0, corrected to them), in the DFT code, 3 runs (164 atoms): 502 to 1,630 s each on 8 vCPUs (AMD EPYC, Intel Xeon).", "r²SCAN+rVV10 points that relax a cluster, in the DFT code, 2 runs (164 atoms): 84 to 207 s each on 8 vCPUs (AMD EPYC, Intel Xeon).", "r²SCAN+rVV10 points that relax a cluster, with the search for lower states (first steps chosen on PET-MAD-S v1.6.0, corrected to them), in the DFT code, 4 runs (164 atoms): 744 to 2,155 s each on 16 vCPUs (AMD EPYC, Intel Xeon).", "r²SCAN+rVV10 points that relax a cluster, with the search for lower states, in the DFT code (164 atoms): 3,534 s on 16 vCPUs (Intel Xeon).", "search for a cluster's structures at the lone adatom's depth, on the learned potential PET-MAD-S v1.6.0, 3 runs (164 atoms): 469 to 719 s each on 16 vCPUs (AMD EPYC).", "search for a cluster's structures at the lone adatom's depth, on the learned potential PET-OMat-S v1.0.0, 3 runs (164 atoms): 390 to 573 s each on 16 vCPUs (AMD EPYC, Intel Xeon).", "r²SCAN+rVV10 points of a first look at a cluster (first steps chosen on PET-MAD-S v1.6.0, corrected to them), in the DFT code, 6 runs (164 atoms): 24 to 35 s each on one H100.", "r²SCAN+rVV10 points of a first look at a cluster (first steps chosen on PET-OMat-S v1.0.0, corrected to them), in the DFT code, 10 runs (164 atoms): 24 to 49 s each on one H100.", "r²SCAN+rVV10 points that relax a cluster (first steps chosen on PET-MAD-S v1.6.0, corrected to them), in the DFT code (164 atoms): 50 s on one H100.", "r²SCAN+rVV10 points that relax a cluster (first steps chosen on PET-OMat-S v1.0.0, corrected to them), in the DFT code (164 atoms): 34 s on one H100.", "r²SCAN+rVV10 points that relax a cluster, with the search for lower states (first steps chosen on PET-MAD-S v1.6.0, corrected to them), in the DFT code (164 atoms): 53 s on one H100.", "PBEsol points that relax a cluster, with the search for lower states (first steps chosen on PET-MAD-S v1.6.0, corrected to them), in the DFT code, 2 runs (164 atoms): 312 to 694 s each on 16 vCPUs (AMD EPYC).", "rev-vdW-DF2 points that relax a cluster, with the search for lower states (first steps chosen on PET-MAD-S v1.6.0, corrected to them), in the DFT code, 2 runs (164 atoms): 461 to 514 s each on 16 vCPUs (AMD EPYC, Intel Xeon).", "HSE06+D3(BJ) single point of a cluster on its slab, with the search for lower states, in the DFT code, 2 runs (164 atoms): 10,270 to 15,370 s each on 32 vCPUs (AMD EPYC 9755, Intel Xeon).", "r²SCAN+rVV10 single points of a cluster lifted off its slab, with the search for lower states, in the DFT code, 2 runs (4 atoms): 1,098 to 1,515 s each on 8 vCPUs (Intel Xeon)."]}